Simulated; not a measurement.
{"material": "amorphous As₂₉Ga₈Si₅Se₅₈", "family": "chalcogenide glasses", "design": {"Ge": 0, "As": 29, "Sb": 0, "Si": 5, "Ga": 8, "chalcogens": {"Se": 100}}, "nominal_atomic_percent": {"As": 29, "Ga": 8, "Si": 5, "Se": 58.0}, "method": "One small cell of this glass, which a learned potential quenched from the melt. r²SCAN-D3 in the DFT code relaxed the atoms without spin, in a cell whose volume the potential had set, and HSE06 was run on the result. A gap lies between a cell's highest filled and lowest empty levels at Γ. The gap without tail states leaves about four orbitals per hundred atoms out of each band. The formation energy is from the elements' crystals, with no correction. The quench is many orders of magnitude faster than any real melt's, and the glass has no hydrogen or pores, so a deposited film may be denser or lighter. This composition may crystallise or unmix when it is really melted. In tests r²SCAN-D3 lowered the potential's resting cells by 20 to 75 meV/atom, so the potential's structures are approximate.", "check_against_measurements": "None of these values has been checked against measurements.", "atoms_in_the_cell": {"As": 23, "Ga": 7, "Se": 47, "Si": 4}, "shows_crystalline_order": false, "formation_energy_ev_per_atom": -0.199, "r2scan_gap_ev": 0.444, "r2scan_gap_without_tail_states_ev": 1.762, "hse06_gap_ev": 0.695, "hse06_gap_without_tail_states_ev": 2.27, "relaxation": {"converged": true, "steps": 21, "energy_change_ev": -1.476, "largest_force_left_ev_per_angstrom": 0.047}, "structure_from_the_learned_potential": {"cubic_cell_side_angstrom": 13.392, "positions_angstrom": {"As": [[0.405, 9.926, 10.108], [10.294, 2.833, 3.676], [4.889, 12.196, 7.844], [1.667, 12.556, 12.299], [8.78, 6.103, 4.782], [7.168, 12.048, 4.685], [3.968, 10.225, 13.063], [9.768, 5.602, 8.683], [3.857, 3.736, 8.897], [11.236, 7.793, 10.762], [9.295, 1.809, 12.09], [0.151, 2.757, 8.533], [9.95, 4.218, 1.6], [6.423, 7.983, 0.081], [13.223, 0.343, 9.288], [11.41, 12.993, 2.957], [8.556, 9.371, 8.628], [8.326, 3.616, 5.025], [1.532, 3.548, 3.891], [10.498, 11.873, 10.847], [13.28, 11.28, 0.175], [13.38, 3.422, 1.935], [3.841, 13.073, 5.72]], "Ga": [[5.367, 5.463, 6.475], [2.44, 9.943, 6.613], [10.407, 10.362, 4.409], [6.039, 2.723, 11.794], [0.678, 9.46, 3.414], [12.029, 8.296, 7.021], [6.952, 10.75, 12.027]], "Se": [[1.686, 12.165, 6.245], [6.809, 1.183, 10.037], [7.513, 2.225, 0.211], [8.116, 9.847, 4.943], [4.947, 5.095, 0.867], [4.839, 11.483, 4.196], [11.479, 5.948, 7.048], [0.402, 1.628, 4.877], [4.671, 9.861, 7.616], [11.177, 5.381, 10.65], [3.113, 2.164, 2.694], [8.138, 9.624, 0.346], [11.959, 5.335, 2.386], [10.461, 10.985, 2.09], [11.343, 8.184, 13.136], [9.692, 12.94, 12.856], [10.803, 0.321, 9.31], [6.709, 3.03, 3.369], [11.386, 12.365, 5.261], [9.272, 0.831, 2.906], [0.912, 8.56, 8.097], [2.307, 2.483, 7.51], [11.101, 2.855, 13.381], [2.575, 8.719, 4.619], [7.379, 6.764, 6.627], [1.333, 8.207, 11.516], [8.815, 8.034, 10.616], [4.162, 5.663, 4.403], [0.099, 0.875, 11.62], [4.876, 9.06, 1.579], [9.395, 3.22, 8.228], [7.392, 6.722, 2.891], [2.272, 11.436, 10.209], [1.061, 7.837, 1.662], [8.169, 11.474, 10.007], [6.768, 4.72, 10.587], [10.76, 10.075, 8.035], [12.285, 2.54, 6.428], [3.699, 5.969, 8.142], [7.122, 12.694, 7.019], [5.314, 12.203, 12.953], [5.327, 8.939, 11.403], [3.77, 2.167, 12.398], [5.702, 3.069, 7.276], [0.884, 11.634, 2.324], [1.371, 4.543, 0.33], [12.01, 8.523, 4.552]], "Si": [[3.324, 3.459, 0.815], [7.256, 3.154, 9.036], [5.811, 5.078, 2.992], [0.137, 8.879, 13.323]]}}, "structure_relaxed_by_dft": {"cubic_cell_side_angstrom": 13.392, "positions_angstrom": {"As": [[0.744, 9.734, 10.149], [9.776, 2.95, 3.806], [5.255, 12.358, 7.808], [1.786, 12.365, 12.256], [7.863, 5.802, 5.017], [7.674, 11.758, 4.74], [4.256, 10.485, 13.096], [9.526, 5.914, 8.641], [3.783, 3.363, 9.025], [11.646, 7.6, 10.623], [9.217, 2.338, 12.148], [0.35, 2.578, 8.622], [9.743, 4.787, 2.071], [6.436, 7.87, 0.091], [13.079, 0.228, 9.145], [11.245, 13.289, 2.978], [8.983, 9.863, 8.626], [7.63, 3.274, 5.045], [1.439, 3.204, 3.578], [10.667, 12.423, 11.131], [0.124, 10.969, 0.219], [12.902, 3.452, 1.732], [4.335, 13.004, 5.583]], "Ga": [[4.588, 5.25, 6.625], [2.886, 9.964, 6.558], [10.632, 10.416, 4.333], [6.01, 3.071, 11.754], [1.208, 9.245, 3.388], [12.184, 8.64, 7.037], [7.393, 10.707, 12.311]], "Se": [[2.132, 12.1, 5.837], [6.962, 1.467, 10.143], [7.472, 2.952, 0.249], [8.539, 9.515, 5.088], [4.244, 5.073, 0.917], [5.371, 11.287, 4.255], [11.039, 6.528, 6.843], [0.344, 1.574, 4.943], [4.876, 9.991, 7.895], [11.088, 5.262, 10.376], [2.739, 1.748, 2.212], [8.426, 9.172, 0.396], [12.0, 5.462, 2.708], [10.53, 11.202, 2.055], [11.778, 7.694, 12.999], [9.689, 0.144, 13.037], [10.72, 0.713, 9.421], [5.93, 2.667, 3.402], [11.175, 12.582, 5.275], [9.028, 0.985, 2.757], [1.136, 8.68, 7.979], [2.427, 1.674, 7.95], [10.799, 3.816, 0.159], [2.98, 8.464, 4.765], [6.464, 6.689, 6.729], [1.78, 7.991, 11.479], [9.307, 8.201, 10.37], [3.361, 5.141, 4.494], [0.022, 0.523, 11.519], [4.858, 8.994, 1.511], [9.164, 3.524, 7.842], [6.623, 6.366, 3.04], [2.495, 11.394, 10.19], [1.274, 7.52, 1.716], [8.411, 11.68, 10.28], [6.509, 5.01, 10.317], [11.211, 10.555, 8.147], [12.695, 3.028, 6.439], [2.876, 5.448, 8.257], [7.486, 12.651, 7.013], [5.843, 12.296, 13.152], [5.592, 9.117, 11.48], [3.783, 2.167, 12.105], [5.49, 2.975, 7.244], [1.34, 11.371, 2.256], [0.887, 4.098, 13.274], [12.393, 8.76, 4.596]], "Si": [[2.934, 3.252, 0.483], [7.167, 3.363, 8.908], [5.072, 4.718, 3.013], [0.503, 8.573, 13.297]]}}, "run_times": ["a learned potential's quench at 0.5 K/ps in LAMMPS, 4 melts to a run, 4 runs (400 atoms): 5,657 to 5,842 s each on 4 vCPUs (AMD EPYC).", "a learned potential's quench of 6 small cells in LAMMPS (81 atoms): 208 s on 4 vCPUs (AMD EPYC).", "r²SCAN-D3 relaxation, 6 runs (81 atoms): 57 to 414 s each on 16 vCPUs (AMD EPYC, Intel Xeon).", "r²SCAN-D3 single point, 6 runs (81 atoms): 9 to 54 s each on 16 vCPUs (AMD EPYC, Intel Xeon).", "HSE06 single point, 6 runs (81 atoms): 29 to 88 s each on 16 vCPUs (AMD EPYC, Intel Xeon)."]}